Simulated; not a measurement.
{"formula": "Rb3CmV2O8", "space_group": "P-3m1", "property": "Bader charges", "method": {"name": "r²SCAN, with Bader's analysis of the density", "program": "our DFT code", "known_error": "In our tests on over 100 crystals, our DFT code's and VASP's mean charges of an element differed by 0.01 e in the median, and by about 0.3 e at most, in perchlorates, where our DFT code's match a calculation with all the electrons."}, "notes": ["Sites are numbered by element in the order of the structure's list, and are given only where an element's atoms differ by 0.05 e or more.", "A Bader charge is not an oxidation state: in a salt it's usually smaller, and in an alloy it also counts how the atoms share the space.", "Our own script averages the atoms' charges, and gives any maximum of the density on a bond between two like atoms of a non-metal or metalloid to those atoms.", "The values leave out spin–orbit coupling.", "The remaining notes are on the crystal's structure and ground state.", "Nearly all the compounds of Cm from which the hull is built are copies of like elements' compounds, so a missing competing phase is likelier than usual.", "In a wide-gap oxide of Ti, V, Nb, Ta, Mo or W, the gap in r²SCAN is typically 0 to 15% below the measured edge of absorption, by our tests.", "With spin–orbit coupling a gap in r²SCAN is usually too narrow, so it needn't be nearer the real one than the gap without.", "r²SCAN can choose the wrong magnetic order, or give one to a crystal that really has none."], "values": {"mean_charges_e": {"Rb": 0.87, "Cm": 2.19, "V": 2.23, "O": -1.16}, "charges_of_unlike_sites_e": {"O1": -1.03, "O2": -1.2}, "mean_basin_volumes_Å3": {"Rb": 25.8, "Cm": 17.3, "V": 7.5, "O": 17.8}}, "structure": {"cell": {"a": 6.078, "c": 7.886}, "sites": [["Rb", "1a", 0, 0, 0], ["Rb", "2d", "1/3", "2/3", 0.3042], ["Cm", "1b", 0, 0, 0.5], ["V", "2d", "1/3", "2/3", 0.751], ["O", "2d", "1/3", "2/3", 0.9599], ["O", "6i", 0.1782, 0.8218, 0.6755]], "relaxed_in": "r²SCAN", "starting_structure": "a guess, made by putting other elements into another crystal's structure, with its cell estimated from like compounds, by learned potentials and a fit to DFT's volumes"}, "ground_state": {"method": "r²SCAN", "program": "our DFT code", "energy_above_hull_meV_per_atom": 0, "magnetic_order": "antiferromagnetic"}, "run_times": {"this_property": ["Our DFT code, r²SCAN single point with Bader charges (28 atoms, 72 k-points, spin-polarised): 28 s on 16 vCPUs (AMD EPYC)."]}}